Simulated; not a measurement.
{"material": "Fm-3m Rb₂PbCl₆(100) on I-42m Zr₃GeO₈(001)", "family": "junctions of semiconductors and insulators", "design": {"substrate": "Zr3GeO8", "film": "Rb2PbCl6", "fit": 1}, "method": "One abrupt interface between two stoichiometric slabs in vacuum, at 0 K, with the film strained to the substrate. Indices are on the axes of each space group's standard setting. Each crystal was relaxed beforehand in r²SCAN+rVV10 in VASP. The learned potential PET-MAD ranked its faces and endings, and with D3 chose the arrangement, and but for magnetic metals and some other magnets set the film's thinning and inner displacements and each slab's far face, which DFT holds as they are. r²SCAN+rVV10 in our DFT code (PAW, 480 eV, dipole correction) relaxed up to 6 Å on each side of the interface, and the same atoms of each slab alone, for up to three pairs of endings. The values are those of the pair with the highest work of separation less the cost of its two cuts, which is the potential's less what the bare slabs gain in DFT. Band edges are those of the unstrained bulk crystals in HSE06, plus any spin–orbit shift from r²SCAN in VASP, lined up by the atoms' potentials in each slab's middle, and followed to the interface along any field there.", "check_against_measurements": {"summary": "The valence offsets were compared with published measurements on 103 pairs, whatever face was measured, and the conduction offsets on 40, many of them derived from measured gaps. They were 0.91 and 0.93 eV off (root mean square). Half of the valence offsets were within 0.38 eV, but 19 missed by over 1 eV, and the worst by 3.9 eV. Sorted afterwards, those with a face that is said to be made neutral by a partly filled plane, or with a warning of a field, did no better than predicting no change, and those with a gap of over 6 eV were about 1.2 eV off. The work and the dipole are unchecked. About a fifth of the library was added after this comparison: most of its magnets, ordered alloys and semimetals, every crystal of over 24 atoms, and those with Pr, Nd or a noble gas.", "properties": {"valence offset": {"bar": "missed, with a mean error in a change of 0.92 eV, against a bar of 0.35 and 1.76 for predicting no change", "least_change_taken_as_resolved": "0.95 eV"}, "conduction offset": {"bar": "missed, with a mean error in a change of 0.70 eV, against a bar of 0.35 and 1.42 for predicting no change", "least_change_taken_as_resolved": "0.95 eV"}}}, "known_limit": "Our DFT code often warns that a k-mesh, which is shifted off Γ, lacks the crystal's symmetry. For 107 bulk crystals with that warning, the HSE06 gaps were within 0.1 eV of VASP's. Its effect on the slabs is untested.", "warnings": ["Nothing tests how far the two crystals would react in time, or whether this interface could be grown. Other faces, endings or oxygen contents can give very different values."], "caution": "Some of these results are doubtful; see the notes after them.", "substrate": {"formula": "Zr3GeO8", "space_group": "I-42m", "lattice_lengths_A": [5.009, 5.009, 10.454], "face": "(001)", "cells_in_the_ending": 1, "outer_planes_before_relaxing": "O₂, Zr₂ at 1.0 Å, O₂ at 1.9 Å, O₂ at 2.6 Å", "on_the_relaxed_bare_face": "each element's outermost atom lies at a depth of 0.0 Å for O, 0.9 Å for Zr and 3.6 Å for Ge", "hse06_gap_eV": 5.72, "r2scan_rvv10_gap_without_spin_orbit_coupling_eV": 4.58, "spin_orbit_coupling_included": true, "bare_ionisation_energy_eV": 8.75, "bare_electron_affinity_eV": 3.04}, "film": {"formula": "Rb2PbCl6", "space_group": "Fm-3m", "lattice_lengths_A": [10.141, 10.141, 10.141], "face": "(100)", "cells_in_the_ending": 1, "outer_planes_before_relaxing": "RbCl, PbCl₄ at 2.5 Å (the cut goes through a plane of Rb₂Cl₂, and leaves it partly filled, with RbCl)", "on_the_relaxed_bare_face": "each element's outermost atom lies at a depth of 0.0 Å for Cl, 0.5 Å for Rb and 2.6 Å for Pb", "note": "The lattice lengths are the unstrained crystal's, and the bare levels the strained film's.", "hse06_gap_eV": 2.28, "r2scan_rvv10_gap_without_spin_orbit_coupling_eV": 1.46, "spin_orbit_coupling_included": true, "bare_ionisation_energy_eV": 6.88, "bare_electron_affinity_eV": 4.61}, "fit": "1 cell of Rb₂PbCl₆(100) on 2 of Zr₃GeO₈(001), with [01-1] along [110], in 50.2 Å² and 141 atoms; the film is strained by −1.2% and −1.2% in the plane and +1.4% along its normal", "values": {"valence_offset_eV": 0.51, "conduction_offset_eV": -2.93, "work_of_separation_J_per_m2": 0.26, "shortest_distance_across_A": 2.96, "interface_dipole_eV": -1.36, "alignment": "straddling (type I), with the lower conduction edge in Rb₂PbCl₆ and the higher valence edge in Rb₂PbCl₆"}, "standard_errors": {"work_of_separation_J_per_m2": 0.01, "valence_offset_eV": 0.04, "conduction_offset_eV": 0.04, "interface_dipole_eV": 0.01, "shortest_distance_across_A": 0.03}, "definitions": {"valence_offset_eV": "The film's valence edge less the substrate's.", "conduction_offset_eV": "The film's conduction edge less the substrate's.", "work_of_separation_J_per_m2": "The energy to part the interface into two relaxed slabs, with the film still strained.", "shortest_distance_across_A": "The shortest distance between an atom of the substrate and one of the film.", "interface_dipole_eV": "How far joining raises the film's levels against the substrate's, from where a common vacuum level puts them.", "standard_errors": "Rough allowances for tied endings, a field in a slab, charge in r²SCAN's bands or a semimetal's gap on the k-mesh. They aren't statistical, and leave out the method's own error."}, "search": ["the learned potential PET-MAD, with D3's dispersion, relaxed 32 placings of 2 pairs of endings, and has a work of separation of 0.28 J/m² for this one", "Zr₃GeO₈ ends, before relaxing and in one cell of its face, in O₂, Zr₂ at 1.0 Å, O₂ at 1.9 Å, O₂ at 2.6 Å", "Rb₂PbCl₆ ends, before relaxing and in one cell of its face, in RbCl, PbCl₄ at 2.5 Å (the cut goes through a plane of Rb₂Cl₂, and leaves it partly filled, with RbCl)"], "other_endings": ["in the same DFT with Zr₃GeO₈ ending in O₂, ZrGe at 0.9 Å, O₂ at 1.9 Å, O₂ at 2.6 Å, which ranks 0.00 J/m² behind: valence offset +0.43 eV, conduction offset −3.01 eV, dipole −1.34 eV and work of separation 0.27 J/m², with a bare ionisation energy of 8.66 eV for Zr₃GeO₈ and Cl–Zr nearest across (its joined cell's furthest atom, of Rb, moved 0.48 Å)", "another pair of endings ties with the first, in this ranking or in the potential's alone, so its values could have come first"], "bonding": "shortest distance across 2.96 Å (Rb–O, the film's atom first); contacts within 1.17 times their covalent radii and 0.7 Å of both atoms' shortest: Rb–O 4.0 per nm² at 2.96–3.04 Å, Cl–Zr 4.0 per nm² at 3.05–3.16 Å, Rb–Zr 2.0 per nm² at 3.66 Å", "structure": {"cell_A": [[5.009, 5.009, 0.0], [-5.009, 5.009, 0.0], [0.0, 0.0, 61.44]], "symbols": "O O Zr Ge O O O O Zr Zr O O O O Zr Ge O O O O Zr Zr O O O O Zr Ge O O O O Zr Zr O O O O Zr Ge O O O O Zr Zr O O O O Zr Ge O O O O Zr Zr O O O O Zr Ge O O O O Zr Zr O O O O Zr Ge O O O O Zr Zr O O O O Zr Ge O O O O Zr Zr O O Rb Cl Pb Cl Cl Cl Cl Cl Rb Rb Cl Pb Cl Cl Cl Cl Cl Rb Rb Cl Pb Cl Cl Cl Cl Cl Rb Rb Cl Pb Cl Cl Cl Cl Cl Rb Rb Cl Pb Cl Cl Cl Cl Cl Rb", "substrate_atoms": 96, "positions_from_the_learned_potential_A": [[3.66, 3.67, 6.86], [1.33, 1.34, 6.86], [5.0, 5.01, 7.79], [2.5, 2.51, 7.56], [-1.43, 6.43, 8.52], [1.42, 3.58, 8.52], [0.96, 0.97, 9.46], [4.04, 4.04, 9.46], [-0.0, 2.51, 10.35], [-2.51, 5.01, 10.35], [-1.53, 6.54, 11.28], [1.53, 3.48, 11.28], [1.07, 1.07, 12.04], [3.94, 3.94, 12.04], [2.5, 2.5, 12.98], [0.0, 0.0, 12.98], [1.07, 3.94, 13.91], [-1.07, 6.08, 13.91], [3.49, 3.49, 14.64], [1.52, 1.52, 14.64], [-2.5, 5.01, 15.59], [0.0, 2.5, 15.59], [0.99, 4.02, 16.54], [-0.99, 5.99, 16.54], [3.57, 3.57, 17.27], [1.44, 1.44, 17.27], [0.0, 0.0, 18.2], [2.5, 2.5, 18.2], [-1.44, 6.44, 19.14], [1.44, 3.57, 19.14], [0.99, 0.99, 19.87], [4.02, 4.02, 19.87], [0.0, 2.5, 20.82], [-2.5, 5.01, 20.82], [-1.51, 6.52, 21.78], [1.53, 3.48, 21.75], [1.07, 1.09, 22.49], [-1.07, 8.93, 22.52], [-2.48, 7.52, 23.45], [-0.0, 0.01, 23.4], [1.04, 3.88, 24.28], [-1.0, 6.13, 24.34], [-1.51, 8.49, 25.27], [-3.49, 6.49, 25.09], [-2.79, 4.84, 26.01], [0.15, 2.67, 25.95], [1.28, 3.9, 27.0], [-1.41, 5.89, 27.06], [-1.35, 3.67, 6.86], [1.33, 6.35, 6.86], [-0.01, 5.01, 7.79], [2.5, 7.51, 7.56], [3.58, 6.43, 8.52], [1.42, 8.59, 8.52], [0.96, 5.97, 9.46], [-0.97, 4.04, 9.46], [-0.0, 7.52, 10.35], [2.5, 5.01, 10.35], [-1.53, 1.53, 11.28], [-3.48, 3.48, 11.28], [1.07, 6.08, 12.04], [-1.07, 3.94, 12.04], [-2.5, 2.5, 12.98], [0.0, 5.01, 12.98], [-3.94, 3.94, 13.91], [-1.07, 1.07, 13.91], [-1.52, 3.49, 14.64], [1.52, 6.53, 14.64], [2.5, 5.01, 15.59], [0.0, 7.51, 15.59], [0.99, 9.03, 16.54], [4.02, 5.99, 16.54], [-1.44, 3.57, 17.27], [1.44, 6.44, 17.27], [0.0, 5.01, 18.2], [-2.5, 2.5, 18.2], [3.57, 6.44, 19.14], [1.44, 8.58, 19.14], [0.99, 5.99, 19.87], [-0.99, 4.02, 19.87], [0.0, 7.51, 20.82], [2.5, 5.01, 20.82], [-1.51, 1.52, 21.78], [1.53, 8.48, 21.75], [1.1, 6.08, 22.52], [-1.1, 3.94, 22.51], [2.49, 7.5, 23.46], [-0.01, 5.01, 23.4], [-3.91, 3.95, 24.27], [3.9, 6.04, 24.35], [-1.54, 3.5, 25.16], [1.52, 6.48, 25.27], [2.73, 5.16, 26.19], [-0.17, 7.23, 26.16], [0.85, 8.8, 26.97], [-0.87, 1.33, 27.03], [-0.87, 4.01, 54.07], [1.65, 6.49, 54.58], [1.68, 6.47, 52.02], [-3.32, 3.99, 51.96], [1.66, 3.94, 51.99], [-0.85, 6.47, 51.95], [-0.81, 1.47, 52.0], [1.69, 6.46, 49.47], [-0.83, 8.98, 49.42], [-0.83, 3.96, 49.35], [-3.33, 6.47, 49.35], [-3.33, 6.47, 46.8], [1.69, 3.99, 46.8], [-3.34, 3.95, 46.8], [-0.85, 1.47, 46.8], [-0.81, 6.47, 46.8], [-3.33, 6.47, 44.26], [-0.83, 3.97, 44.23], [-0.83, 8.98, 44.23], [1.68, 6.47, 44.2], [1.68, 6.47, 41.66], [-3.32, 3.99, 41.66], [1.67, 3.95, 41.66], [-0.85, 6.48, 41.66], [-0.81, 1.46, 41.66], [1.68, 6.47, 39.12], [-0.83, 8.98, 39.09], [-0.83, 3.97, 39.09], [-3.33, 6.47, 39.06], [-3.33, 6.47, 36.52], [1.69, 3.99, 36.52], [-3.34, 3.95, 36.52], [-0.85, 1.47, 36.52], [-0.81, 6.47, 36.52], [-3.35, 6.46, 33.97], [-0.82, 3.97, 33.98], [-0.81, 8.98, 33.91], [1.73, 6.5, 33.89], [1.67, 6.45, 31.35], [-3.31, 3.96, 31.32], [1.64, 3.93, 31.42], [-0.85, 6.49, 31.41], [-0.83, 1.39, 31.25], [1.52, 6.4, 28.66], [-0.77, 4.0, 29.23]], "relaxed_positions_A": [[3.66, 3.67, 6.86], [1.33, 1.34, 6.86], [5.0, 5.01, 7.79], [2.5, 2.51, 7.56], [-1.43, 6.43, 8.52], [1.42, 3.58, 8.52], [0.96, 0.97, 9.46], [4.04, 4.04, 9.46], [-0.0, 2.51, 10.35], [-2.51, 5.01, 10.35], [-1.53, 6.54, 11.28], [1.53, 3.48, 11.28], [1.07, 1.07, 12.04], [3.94, 3.94, 12.04], [2.5, 2.5, 12.98], [0.0, 0.0, 12.98], [1.07, 3.94, 13.91], [-1.07, 6.08, 13.91], [3.49, 3.49, 14.64], [1.52, 1.52, 14.64], [-2.5, 5.01, 15.59], [0.0, 2.5, 15.59], [0.99, 4.02, 16.54], [-0.99, 5.99, 16.54], [3.57, 3.57, 17.27], [1.44, 1.44, 17.27], [0.0, 0.0, 18.2], [2.5, 2.5, 18.2], [-1.44, 6.44, 19.14], [1.44, 3.57, 19.14], [0.99, 0.99, 19.87], [4.02, 4.02, 19.87], [0.0, 2.5, 20.82], [-2.5, 5.01, 20.82], [-1.51, 6.52, 21.78], [1.53, 3.48, 21.75], [1.07, 1.09, 22.49], [-1.07, 8.93, 22.52], [-2.49, 7.52, 23.45], [-0.01, 0.01, 23.41], [1.04, 3.89, 24.28], [-1.01, 6.13, 24.35], [-1.51, 8.48, 25.26], [-3.49, 6.5, 25.09], [-2.79, 4.84, 26.02], [0.14, 2.68, 25.96], [1.28, 3.92, 27.0], [-1.4, 5.89, 27.05], [-1.35, 3.67, 6.86], [1.33, 6.35, 6.86], [-0.01, 5.01, 7.79], [2.5, 7.51, 7.56], [3.58, 6.43, 8.52], [1.42, 8.59, 8.52], [0.96, 5.97, 9.46], [-0.97, 4.04, 9.46], [-0.0, 7.52, 10.35], [2.5, 5.01, 10.35], [-1.53, 1.53, 11.28], [-3.48, 3.48, 11.28], [1.07, 6.08, 12.04], [-1.07, 3.94, 12.04], [-2.5, 2.5, 12.98], [0.0, 5.01, 12.98], [-3.94, 3.94, 13.91], [-1.07, 1.07, 13.91], [-1.52, 3.49, 14.64], [1.52, 6.53, 14.64], [2.5, 5.01, 15.59], [0.0, 7.51, 15.59], [0.99, 9.03, 16.54], [4.02, 5.99, 16.54], [-1.44, 3.57, 17.27], [1.44, 6.44, 17.27], [0.0, 5.01, 18.2], [-2.5, 2.5, 18.2], [3.57, 6.44, 19.14], [1.44, 8.58, 19.14], [0.99, 5.99, 19.87], [-0.99, 4.02, 19.87], [0.0, 7.51, 20.82], [2.5, 5.01, 20.82], [-1.51, 1.52, 21.78], [1.53, 8.48, 21.75], [1.09, 6.08, 22.52], [-1.1, 3.94, 22.51], [2.49, 7.5, 23.46], [-0.01, 5.01, 23.41], [-3.91, 3.95, 24.28], [3.9, 6.04, 24.35], [-1.55, 3.5, 25.16], [1.53, 6.48, 25.27], [2.74, 5.15, 26.19], [-0.17, 7.23, 26.15], [0.85, 8.8, 26.96], [-0.87, 1.32, 27.02], [-0.88, 4.01, 54.04], [1.65, 6.48, 54.56], [1.68, 6.46, 51.99], [-3.32, 3.98, 51.93], [1.65, 3.93, 51.96], [-0.85, 6.47, 51.93], [-0.81, 1.46, 51.97], [1.69, 6.45, 49.44], [-0.83, 8.97, 49.39], [-0.83, 3.96, 49.32], [-3.34, 6.47, 49.32], [-3.33, 6.47, 46.78], [1.68, 3.98, 46.78], [-3.34, 3.94, 46.78], [-0.85, 1.46, 46.78], [-0.81, 6.46, 46.78], [-3.33, 6.47, 44.23], [-0.83, 3.96, 44.21], [-0.83, 8.97, 44.2], [1.67, 6.47, 44.18], [1.67, 6.47, 41.63], [-3.33, 3.98, 41.63], [1.67, 3.94, 41.64], [-0.85, 6.47, 41.63], [-0.81, 1.45, 41.64], [1.67, 6.47, 39.09], [-0.83, 8.97, 39.06], [-0.83, 3.96, 39.06], [-3.33, 6.47, 39.04], [-3.33, 6.47, 36.49], [1.68, 3.98, 36.49], [-3.34, 3.94, 36.49], [-0.85, 1.46, 36.49], [-0.81, 6.46, 36.49], [-3.35, 6.46, 33.95], [-0.82, 3.97, 33.96], [-0.82, 8.97, 33.9], [1.72, 6.49, 33.89], [1.67, 6.46, 31.34], [-3.31, 3.96, 31.33], [1.65, 3.94, 31.41], [-0.85, 6.48, 31.42], [-0.83, 1.4, 31.27], [1.53, 6.42, 28.69], [-0.76, 4.0, 29.24]], "largest_force_eV_per_A": 0.028}, "notes_on_the_results": {"warnings": ["Rb₂PbCl₆'s bare levels, and so the dipole, are those of its partly filled plane, and may be far from a real surface's. So may the line-up, where the crystals hardly bond."]}, "run_times": ["structure search with the learned potential PET-MAD and D3 (141 atoms): 330 s on 16 vCPUs (Intel Xeon).", "r²SCAN+rVV10 potentials and edges of a bulk crystal in our DFT code, 2 runs (9 to 12 atoms): 5 to 9 s each on 16 vCPUs (AMD EPYC, Intel Xeon).", "HSE06 band edges of a bulk crystal in our DFT code, 2 runs (9 to 12 atoms): 6 to 13 s each on 16 vCPUs (AMD EPYC).", "r²SCAN+rVV10 relaxation of a slab in our DFT code, 5 runs (45 to 141 atoms): 53 to 378 s each on 16 vCPUs (Intel Xeon).", "r²SCAN+rVV10 single point of a slab in our DFT code, 5 runs (45 to 141 atoms): 59 to 340 s each on 16 vCPUs (Intel Xeon)."]}